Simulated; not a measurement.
{"formula": "LaEu3Si4", "space_group": "Pmm2", "property": "plasma frequency and Fermi velocity", "method": {"name": "r²SCAN", "program": "The DFT code and BoltzTraP2 26.3.1", "known_error": "In our tests on 28 metals, its plasma frequencies missed the measured ones by 13% in the median and were mostly too high, most of all in the magnets Fe and FeSn, at 1.7 and 2.6 times the measured."}, "notes": ["BoltzTraP2 interpolated the bands from 1215 irreducible k-points. The sums over the Fermi surface are at 300 K, without spin–orbit coupling. The plasma frequency is Drude's, unscreened. All electrons are taken to have one mean free path λ, which isn't calculated. Correlations that make electrons heavier are left out.", "These are the figures of the magnetic order that is given, and can change much with that order.", "The remaining notes are on the crystal's structure and ground state.", "r²SCAN puts Eu's filled 4f levels too high, which narrows the gap of a compound of divalent Eu or closes it, and its volume can be 5% too small.", "r²SCAN can choose the wrong magnetic order in a metal."], "values": {"plasma_frequency_eV": 1.95, "rms_fermi_velocity_1e5_m_per_s": 2.57, "resistivity_times_mean_free_path_1e-16_ohm_m2": 37.3, "lowest_plasma_frequency_eV": 1.24, "highest_plasma_frequency_eV": 2.84, "resistivity_times_mean_free_path_along_best_axis_1e-16_ohm_m2": 17.9, "resistivity_times_mean_free_path_along_worst_axis_1e-16_ohm_m2": 86.6, "spin_polarisation_of_current_percent": 31}, "structure": {"cell": {"a": 3.958, "b": 4.577, "c": 11.119}, "sites": [["La", "1a", 0, 0, 0], ["Eu", "1b", 0, 0.5, 0.5002], ["Eu", "1c", 0.5, 0, 0.2871], ["Eu", "1d", 0.5, 0.5, 0.781], ["Si", "1a", 0, 0, 0.7079], ["Si", "1b", 0, 0.5, 0.2076], ["Si", "1c", 0.5, 0, 0.5766], ["Si", "1d", 0.5, 0.5, 0.0771]], "relaxed_in": "r²SCAN", "starting_structure": "a guess, made by putting other elements into another crystal's structure, and relaxing or resizing it with learned potentials"}, "ground_state": {"method": "r²SCAN", "program": "dft", "energy_above_hull_meV_per_atom": 0, "magnetic_order": "ferromagnetic"}, "notes_on_the_results": {"notes": ["The plasma frequency is 2.84 eV along a, 1.37 along b and 1.24 along c, with a root mean square of 1.95.", "The resistivity times λ is 17.9 × 10⁻¹⁶ Ω m² along a, 76.8 along c and 86.6 along b, with a harmonic mean of 37.3.", "The mean plasma frequency is 1.58 eV for the majority spin and 1.15 eV for the minority spin, which add in squares. In these sums the two spins have 0.48 and 0.08 states per eV and atom, with root-mean-square velocities of 2.24 and 4.07 × 10⁵ m/s. With one relaxation time, the current's spin polarisation is 31%, in favour of the majority spin."]}, "run_times": {"this_property": ["r²SCAN single point with band energies, 9 runs (8 atoms, 504 k-points, spin-polarised): from 27 s (bands at 72 k-points) to 2.7 min (bands at 405 k-points) on 16 vCPUs, summing to 7.9 min.", "BoltzTraP2, band interpolation and Boltzmann transport, 4 runs (8 atoms, 28 bands): from 6 s (72 irreducible k-points) to 19 s (1,215 irreducible k-points) on 4 vCPUs (AMD EPYC), summing to 40 s.", "Together these used 2.2 vCPU-hours."]}}